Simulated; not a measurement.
{"material": "Pbcn Rh₂S₃(001) on R-3m B₆P(10-11)", "family": "junctions of semiconductors and insulators", "design": {"substrate": "B6P", "film": "Rh2S3", "fit": 1}, "method": "One abrupt interface between two stoichiometric slabs in vacuum, at 0 K, with the film strained to the substrate. Indices are on the axes of each space group's standard setting. Each crystal was relaxed beforehand in r²SCAN+rVV10 in VASP. The learned potential PET-MAD ranked its faces and endings, and with D3 chose the arrangement, and but for magnetic metals and some other magnets set the film's thinning and inner displacements and each slab's far face, which DFT holds as they are. r²SCAN+rVV10 in our DFT code (PAW, 480 eV, dipole correction) relaxed up to 6 Å on each side of the interface, and the same atoms of each slab alone, for up to three pairs of endings. The values are those of the pair with the highest work of separation less the cost of its two cuts, which is the potential's less what the bare slabs gain in DFT. Band edges are those of the unstrained bulk crystals in HSE06, plus any spin–orbit shift from r²SCAN in VASP, lined up by the atoms' potentials in each slab's middle, and followed to the interface along any field there.", "check_against_measurements": {"summary": "The valence offsets were compared with published measurements on 103 pairs, whatever face was measured, and the conduction offsets on 40, many of them derived from measured gaps. They were 0.91 and 0.93 eV off (root mean square). Half of the valence offsets were within 0.38 eV, but 19 missed by over 1 eV, and the worst by 3.9 eV. Sorted afterwards, those with a face that is said to be made neutral by a partly filled plane, or with a warning of a field, did no better than predicting no change, and those with a gap of over 6 eV were about 1.2 eV off. The work and the dipole are unchecked. About a fifth of the library was added after this comparison: most of its magnets, ordered alloys and semimetals, every crystal of over 24 atoms, and those with Pr, Nd or a noble gas.", "properties": {"valence offset": {"bar": "missed, with a mean error in a change of 0.92 eV, against a bar of 0.35 and 1.76 for predicting no change", "least_change_taken_as_resolved": "0.95 eV"}, "conduction offset": {"bar": "missed, with a mean error in a change of 0.70 eV, against a bar of 0.35 and 1.42 for predicting no change", "least_change_taken_as_resolved": "0.95 eV"}}}, "warnings": ["Nothing tests how far the two crystals would react in time, or whether this interface could be grown. Other faces, endings or oxygen contents can give very different values."], "caution": "Some of these results are doubtful; see the notes after them.", "substrate": {"formula": "B6P", "space_group": "R-3m", "lattice_lengths_A": [5.972, 5.972, 11.814], "face": "(10-11)", "cells_in_the_ending": 1, "outer_planes_before_relaxing": "P, B₂ at 0.5 Å, B₂ at 1.0 Å, B₄ at 1.9 Å", "on_the_relaxed_bare_face": "each element's outermost atom lies at a depth of 0.0 Å for P and 0.7 Å for B", "hse06_gap_eV": 3.2, "r2scan_rvv10_gap_without_spin_orbit_coupling_eV": 2.64, "spin_orbit_coupling_included": false, "bare_ionisation_energy_eV": 7.19, "bare_electron_affinity_eV": 3.99}, "film": {"formula": "Rh2S3", "space_group": "Pbcn", "lattice_lengths_A": [8.486, 5.989, 6.145], "face": "(001)", "cells_in_the_ending": 1, "outer_planes_before_relaxing": "S, S₂ at 0.9 Å, Rh₂ at 1.3 Å, Rh₂ at 1.7 Å (the cut goes through a plane of S₂, and leaves it partly filled, with S)", "on_the_relaxed_bare_face": "each element's outermost atom lies at a depth of 0.0 Å for S and 1.3 Å for Rh", "note": "The lattice lengths are the unstrained crystal's, and the bare levels the strained film's.", "hse06_gap_eV": 1.14, "r2scan_rvv10_gap_without_spin_orbit_coupling_eV": 0.46, "spin_orbit_coupling_included": true, "bare_ionisation_energy_eV": 6.3, "bare_electron_affinity_eV": 5.15}, "fit": "1 cell of Rh₂S₃(001) on 2 of B₆P(10-11), with [010] along [1-210], in 51.3 Å² and 192 atoms; the film is strained by +1.3% and −0.3% in the plane and −0.2% along its normal", "values": {"valence_offset_eV": 1.09, "conduction_offset_eV": -0.96, "work_of_separation_J_per_m2": 3.36, "shortest_distance_across_A": 1.84, "interface_dipole_eV": 0.2, "alignment": "straddling (type I), with the lower conduction edge in Rh₂S₃ and the higher valence edge in Rh₂S₃"}, "standard_errors": {}, "definitions": {"valence_offset_eV": "The film's valence edge less the substrate's.", "conduction_offset_eV": "The film's conduction edge less the substrate's.", "work_of_separation_J_per_m2": "The energy to part the interface into two relaxed slabs, with the film still strained.", "shortest_distance_across_A": "The shortest distance between an atom of the substrate and one of the film.", "interface_dipole_eV": "How far joining raises the film's levels against the substrate's, from where a common vacuum level puts them."}, "search": ["the learned potential PET-MAD, with D3's dispersion, relaxed 32 placings, and has a work of separation of 3.52 J/m² for this one", "B₆P ends, before relaxing and in one cell of its face, in P, B₂ at 0.5 Å, B₂ at 1.0 Å, B₄ at 1.9 Å", "Rh₂S₃ ends, before relaxing and in one cell of its face, in S, S₂ at 0.9 Å, Rh₂ at 1.3 Å, Rh₂ at 1.7 Å (the cut goes through a plane of S₂, and leaves it partly filled, with S)"], "other_endings": [], "bonding": "shortest distance across 1.84 Å (S–B, the film's atom first); contacts within 1.17 times their covalent radii and 0.7 Å of both atoms' shortest: S–B 5.8 per nm² at 1.84–1.91 Å, Rh–B 1.9 per nm² at 2.12 Å, S–P 1.9 per nm² at 2.18 Å, Rh–P 5.8 per nm² at 2.32–2.40 Å", "structure": {"cell_A": [[-3.407, 4.905, 0.0], [-7.061, -4.905, 0.0], [0.0, 0.0, 57.6]], "symbols": "P B B B B B B B B B B B B P P B B B B B B B B B B B B P P B B B B B B B B B B B B P P B B B B B B B B B B B B P P B B B B B B B B B B B B P P B B B B B B B B B B B B P P B B B B B B B B B B B B P P B B B B B B B B B B B B P S S S Rh Rh Rh Rh S S S S S S Rh Rh Rh Rh S S S S S S Rh Rh Rh Rh S S S S S S Rh Rh Rh Rh S S S S S S Rh Rh Rh Rh S S S S S S Rh Rh Rh Rh S S S S S S Rh Rh Rh Rh S S S S S S Rh Rh Rh Rh S S S", "substrate_atoms": 112, "positions_from_the_learned_potential_A": [[-6.01, -0.55, 7.23], [-8.74, -2.44, 8.02], [-3.04, 1.53, 8.08], [-3.22, 3.2, 8.43], [-1.53, 0.77, 8.43], [-7.64, -2.87, 9.31], [-8.76, -1.25, 9.31], [-4.12, 1.92, 9.38], [-3.05, 0.38, 9.38], [-1.56, 0.84, 10.21], [-3.16, 3.15, 10.21], [-8.65, -2.38, 10.68], [-3.05, 1.52, 10.86], [-5.97, -0.51, 11.27], [-7.66, -1.68, 12.15], [-3.51, 1.2, 12.52], [-4.98, 0.18, 12.73], [-6.83, -3.05, 13.2], [-8.65, -0.43, 13.2], [-2.44, 0.8, 14.01], [-3.51, 2.34, 14.01], [-0.72, 0.64, 14.13], [-3.06, 4.01, 14.13], [-8.62, -0.42, 14.94], [-6.81, -3.03, 14.94], [-3.41, 1.26, 15.41], [-4.89, 0.24, 15.62], [-7.8, -1.78, 15.99], [-2.42, 1.95, 16.89], [-5.34, -0.07, 17.26], [-6.81, -1.09, 17.47], [-1.6, 0.59, 17.94], [-3.41, 3.2, 17.94], [-9.5, -0.47, 18.75], [-7.16, -3.83, 18.75], [-7.78, -0.63, 18.87], [-6.71, -2.17, 18.87], [-3.39, 3.22, 19.68], [-1.57, 0.61, 19.68], [-5.24, -0.0, 20.15], [-6.71, -1.03, 20.36], [-2.56, 1.85, 20.73], [-4.24, 0.7, 21.62], [-7.18, -1.37, 21.97], [-8.65, -2.38, 22.24], [-8.67, -0.68, 22.64], [-7.07, -2.99, 22.7], [-6.09, -1.75, 23.42], [-7.16, -0.19, 23.36], [-2.56, 3.06, 23.63], [-1.46, 1.46, 23.67], [-6.99, -2.94, 24.48], [-8.63, -0.59, 24.37], [-7.06, -1.2, 24.75], [-8.53, -2.24, 25.01], [-4.35, 0.58, 25.54], [-4.19, 4.36, 7.23], [-6.91, 2.47, 8.02], [-8.27, 1.53, 8.08], [-5.04, -1.7, 8.43], [-6.76, 0.77, 8.43], [-5.81, 2.04, 9.31], [-3.53, -1.25, 9.31], [-5.95, -2.99, 9.38], [-8.29, 0.38, 9.38], [-6.79, 0.84, 10.21], [-4.99, -1.75, 10.21], [-6.83, 2.53, 10.68], [-4.88, -3.39, 10.86], [-0.74, -0.51, 11.27], [-5.83, 3.22, 12.15], [-8.74, 1.2, 12.52], [-10.22, 0.18, 12.73], [-5.01, 1.86, 13.2], [-3.41, -0.43, 13.2], [-7.67, 0.8, 14.01], [-5.34, -2.57, 14.01], [-5.95, 0.64, 14.13], [-4.89, -0.9, 14.13], [-3.39, -0.42, 14.94], [-4.98, 1.87, 14.94], [-8.65, 1.26, 15.41], [-10.12, 0.24, 15.62], [-5.97, 3.12, 15.99], [-7.66, 1.95, 16.89], [-3.51, 4.83, 17.26], [-4.98, 3.81, 17.47], [-6.83, 0.59, 17.94], [-5.24, -1.7, 17.94], [-4.27, -0.47, 18.75], [-5.34, 1.07, 18.75], [-2.55, -0.63, 18.87], [-4.89, 2.74, 18.87], [-5.22, -1.69, 19.68], [-6.81, 0.61, 19.68], [-3.41, 4.9, 20.15], [-4.89, 3.88, 20.36], [-7.78, 1.87, 20.71], [-6.08, -4.22, 21.61], [-1.9, -1.31, 22.04], [-6.77, 2.57, 22.17], [-3.41, -0.66, 22.68], [-5.2, 1.96, 22.68], [-4.28, 3.2, 23.58], [-1.95, -0.2, 23.58], [-4.38, -1.91, 23.53], [-6.68, 1.46, 23.52], [-5.22, 1.96, 24.44], [-3.48, -0.71, 24.42], [-1.94, -1.3, 24.99], [-6.83, 2.52, 24.97], [-9.31, 0.75, 25.61], [-6.89, -4.33, 50.37], [-7.0, -1.06, 49.57], [-3.91, -2.56, 49.55], [-5.04, 2.91, 49.01], [-8.3, -3.05, 49.09], [-4.89, -0.65, 48.7], [-8.55, 0.44, 48.75], [-2.85, 3.38, 48.29], [-2.57, 0.02, 48.37], [-6.9, -3.46, 47.42], [-5.15, 1.37, 47.46], [-4.71, -1.42, 46.52], [-7.8, 0.07, 46.54], [-3.03, 4.36, 46.11], [-3.35, 0.51, 46.12], [-6.89, -1.91, 45.72], [-6.57, 1.92, 45.72], [-1.8, -1.03, 45.28], [-2.12, 2.38, 45.28], [-6.63, -3.91, 44.39], [-4.8, 1.0, 44.4], [-7.03, -1.02, 43.51], [-3.94, -2.51, 43.51], [-5.05, 2.99, 43.07], [-8.4, -2.96, 43.06], [-4.86, -0.52, 42.67], [-8.58, 0.52, 42.67], [-2.88, 3.49, 42.22], [-2.56, 0.07, 42.22], [-6.93, -3.44, 41.34], [-5.11, 1.47, 41.33], [-4.7, -1.42, 40.45], [-7.79, 0.07, 40.45], [-10.09, -0.52, 40.0], [-3.34, 0.52, 40.0], [-6.88, -1.92, 39.6], [-6.57, 1.94, 39.6], [-1.8, -1.02, 39.16], [-2.11, 2.4, 39.15], [-6.63, -3.91, 38.26], [-4.8, 1.0, 38.27], [-7.03, -1.02, 37.38], [-3.94, -2.51, 37.38], [-5.05, 2.99, 36.94], [-8.4, -2.96, 36.93], [-4.86, -0.52, 36.54], [-8.58, 0.52, 36.54], [-2.88, 3.49, 36.09], [-2.56, 0.07, 36.09], [-6.93, -3.44, 35.21], [-5.11, 1.47, 35.2], [-4.7, -1.42, 34.32], [-7.79, 0.07, 34.32], [-10.09, -0.52, 33.87], [-3.34, 0.52, 33.87], [-6.88, -1.92, 33.47], [-6.57, 1.94, 33.47], [-1.8, -1.02, 33.02], [-2.11, 2.4, 33.02], [-6.63, -3.91, 32.13], [-4.8, 1.0, 32.14], [-6.99, -1.04, 31.29], [-3.91, -2.52, 31.27], [-5.03, 2.98, 30.75], [-8.39, -2.98, 30.8], [-4.77, -0.49, 30.42], [-8.56, 0.5, 30.51], [-2.86, 3.47, 29.95], [-2.52, 0.09, 29.93], [-6.86, -3.48, 29.11], [-5.09, 1.42, 28.97], [-4.42, -1.41, 28.21], [-7.78, -0.02, 28.45], [-9.91, -0.44, 27.58], [-3.27, 0.54, 27.58], [-6.53, -1.8, 27.66], [-7.5, 1.62, 26.77], [-1.58, -0.89, 26.79], [-1.89, 2.47, 26.84], [-6.3, -0.22, 26.09]], "relaxed_positions_A": [[-6.01, -0.55, 7.23], [-8.74, -2.44, 8.02], [-3.04, 1.53, 8.08], [-3.22, 3.2, 8.43], [-1.53, 0.77, 8.43], [-7.64, -2.87, 9.31], [-8.76, -1.25, 9.31], [-4.12, 1.92, 9.38], [-3.05, 0.38, 9.38], [-1.56, 0.84, 10.21], [-3.16, 3.15, 10.21], [-8.65, -2.38, 10.68], [-3.05, 1.52, 10.86], [-5.97, -0.51, 11.27], [-7.66, -1.68, 12.15], [-3.51, 1.2, 12.52], [-4.98, 0.18, 12.73], [-6.83, -3.05, 13.2], [-8.65, -0.43, 13.2], [-2.44, 0.8, 14.01], [-3.51, 2.34, 14.01], [-0.72, 0.64, 14.13], [-3.06, 4.01, 14.13], [-8.62, -0.42, 14.94], [-6.81, -3.03, 14.94], [-3.41, 1.26, 15.41], [-4.89, 0.24, 15.62], [-7.8, -1.78, 15.99], [-2.42, 1.95, 16.89], [-5.34, -0.07, 17.26], [-6.81, -1.09, 17.47], [-1.6, 0.59, 17.94], [-3.41, 3.2, 17.94], [-9.5, -0.47, 18.75], [-7.16, -3.83, 18.75], [-7.78, -0.63, 18.87], [-6.71, -2.17, 18.87], [-3.39, 3.22, 19.68], [-1.57, 0.61, 19.68], [-5.24, -0.0, 20.15], [-6.71, -1.03, 20.36], [-2.57, 1.85, 20.74], [-4.24, 0.69, 21.63], [-7.19, -1.37, 21.97], [-8.66, -2.38, 22.24], [-8.68, -0.68, 22.65], [-7.08, -2.99, 22.7], [-6.1, -1.74, 23.43], [-7.17, -0.2, 23.38], [-2.56, 3.06, 23.65], [-1.47, 1.46, 23.68], [-6.98, -2.94, 24.49], [-8.62, -0.58, 24.4], [-7.07, -1.22, 24.76], [-8.53, -2.24, 25.03], [-4.34, 0.58, 25.56], [-4.19, 4.36, 7.23], [-6.91, 2.47, 8.02], [-8.27, 1.53, 8.08], [-5.04, -1.7, 8.43], [-6.76, 0.77, 8.43], [-5.81, 2.04, 9.31], [-3.53, -1.25, 9.31], [-5.95, -2.99, 9.38], [-8.29, 0.38, 9.38], [-6.79, 0.84, 10.21], [-4.99, -1.75, 10.21], [-6.83, 2.53, 10.68], [-4.88, -3.39, 10.86], [-0.74, -0.51, 11.27], [-5.83, 3.22, 12.15], [-8.74, 1.2, 12.52], [-10.22, 0.18, 12.73], [-5.01, 1.86, 13.2], [-3.41, -0.43, 13.2], [-7.67, 0.8, 14.01], [-5.34, -2.57, 14.01], [-5.95, 0.64, 14.13], [-4.89, -0.9, 14.13], [-3.39, -0.42, 14.94], [-4.98, 1.87, 14.94], [-8.65, 1.26, 15.41], [-10.12, 0.24, 15.62], [-5.97, 3.12, 15.99], [-7.66, 1.95, 16.89], [-3.51, 4.83, 17.26], [-4.98, 3.81, 17.47], [-6.83, 0.59, 17.94], [-5.24, -1.7, 17.94], [-4.27, -0.47, 18.75], [-5.34, 1.07, 18.75], [-2.55, -0.63, 18.87], [-4.89, 2.74, 18.87], [-5.22, -1.69, 19.68], [-6.81, 0.61, 19.68], [-3.41, 4.9, 20.15], [-4.89, 3.88, 20.36], [-7.79, 1.86, 20.72], [-6.09, -4.22, 21.62], [-1.91, -1.31, 22.04], [-6.77, 2.56, 22.18], [-3.42, -0.67, 22.69], [-5.21, 1.96, 22.7], [-4.28, 3.2, 23.59], [-1.95, -0.2, 23.59], [-4.39, -1.91, 23.54], [-6.7, 1.45, 23.53], [-5.22, 1.94, 24.46], [-3.47, -0.71, 24.43], [-1.94, -1.31, 25.01], [-6.83, 2.52, 24.99], [-9.29, 0.77, 25.67], [-6.93, -4.39, 50.4], [-7.04, -1.12, 49.6], [-3.94, -2.61, 49.58], [-5.07, 2.86, 49.04], [-8.34, -3.1, 49.13], [-4.92, -0.7, 48.73], [-8.58, 0.39, 48.79], [-2.89, 3.33, 48.33], [-2.6, -0.04, 48.41], [-6.93, -3.51, 47.45], [-5.18, 1.32, 47.5], [-4.74, -1.47, 46.55], [-7.83, 0.01, 46.58], [-3.07, 4.31, 46.14], [-3.38, 0.46, 46.16], [-6.92, -1.97, 45.75], [-6.61, 1.87, 45.76], [-1.83, -1.09, 45.32], [-2.15, 2.33, 45.32], [-6.66, -3.96, 44.43], [-4.83, 0.94, 44.44], [-7.07, -1.08, 43.55], [-3.97, -2.56, 43.55], [-5.08, 2.93, 43.11], [-8.43, -3.01, 43.1], [-4.89, -0.57, 42.7], [-8.61, 0.46, 42.71], [-2.91, 3.43, 42.26], [-2.59, 0.01, 42.26], [-6.97, -3.49, 41.37], [-5.14, 1.41, 41.37], [-4.74, -1.47, 40.48], [-7.83, 0.01, 40.48], [-10.12, -0.57, 40.04], [-3.37, 0.46, 40.04], [-6.91, -1.98, 39.63], [-6.6, 1.89, 39.64], [-1.83, -1.08, 39.19], [-2.14, 2.34, 39.19], [-6.66, -3.96, 38.3], [-4.83, 0.94, 38.31], [-7.07, -1.08, 37.42], [-3.97, -2.56, 37.42], [-5.08, 2.93, 36.98], [-8.43, -3.01, 36.97], [-4.89, -0.57, 36.57], [-8.61, 0.46, 36.57], [-2.91, 3.43, 36.13], [-2.59, 0.01, 36.13], [-6.97, -3.49, 35.24], [-5.14, 1.41, 35.24], [-4.74, -1.47, 34.35], [-7.83, 0.01, 34.35], [-10.12, -0.57, 33.91], [-3.37, 0.46, 33.91], [-6.91, -1.98, 33.5], [-6.6, 1.89, 33.51], [-1.83, -1.08, 33.06], [-2.14, 2.34, 33.06], [-6.66, -3.96, 32.17], [-4.83, 0.94, 32.18], [-7.02, -1.08, 31.33], [-3.95, -2.56, 31.3], [-5.07, 2.92, 30.8], [-8.41, -3.02, 30.85], [-4.78, -0.54, 30.43], [-8.6, 0.44, 30.53], [-2.91, 3.42, 29.97], [-2.54, 0.05, 29.95], [-6.9, -3.5, 29.14], [-5.13, 1.42, 28.94], [-4.43, -1.43, 28.21], [-7.81, -0.05, 28.49], [-9.92, -0.44, 27.64], [-3.28, 0.53, 27.62], [-6.55, -1.82, 27.7], [-7.43, 1.61, 26.81], [-1.59, -0.9, 26.81], [-1.91, 2.46, 26.87], [-6.28, -0.25, 26.11]], "largest_force_eV_per_A": 0.028}, "notes_on_the_results": {"warnings": ["Alone, the slab of B₆P has states deep in its gap, as a face that isn't fully reconstructed does. Its bare levels, the dipole and the work may therefore be far from a real surface's, and so may the line-up where the crystals hardly bond.", "Alone, the slab of Rh₂S₃ has states deep in its gap, as a face that isn't fully reconstructed does. Its bare levels, the dipole and the work may therefore be far from a real surface's, and so may the line-up where the crystals hardly bond.", "The joined cell has next to no gap in r²SCAN, so the offsets depend on how the states there are filled.", "The joined cell has rearranged, moving an atom of S in Rh₂S₃ by 1.9 Å, and another search could end elsewhere."]}, "run_times": ["structure search with the learned potential PET-MAD and D3 (192 atoms): 464 s on 16 vCPUs (AMD EPYC).", "r²SCAN+rVV10 potentials and edges of a bulk crystal in our DFT code, 2 runs (14 to 20 atoms): 3 to 7 s each on 16 vCPUs (AMD EPYC).", "HSE06 band edges of a bulk crystal in our DFT code (14 atoms): 8 s on 16 vCPUs (AMD EPYC).", "HSE06 band edges of a bulk crystal in our DFT code (20 atoms): 10 s on 60 vCPUs (AMD EPYC).", "r²SCAN+rVV10 relaxation of a slab in our DFT code, 3 runs (80 to 192 atoms): 139 to 916 s each on 16 vCPUs (AMD EPYC).", "r²SCAN+rVV10 single point of a slab in our DFT code, 3 runs (80 to 192 atoms): 35 to 325 s each on 16 vCPUs (AMD EPYC, Intel Xeon)."]}